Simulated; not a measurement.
{"series": "Thermal ALD from [RhCl(PF3)2]2 and CH3OH", "what_changes": "the film or its face", "about": "These values are gathered from the members' own records, and the series may have further members that aren't given here. A pair of members is compared in the methods that have both. The methods disagree on it if two put it in opposite orders, each by more than any stated margin, and it's otherwise too close to tell if one is within that margin. Signs are counted likewise. A percentage is null where the mean size is within the margin. Agreement between methods doesn't show that they're right.", "quantities": [{"quantity": "the lowest temperature at which the film grows, limited or not, in K", "methods_and_checks": ["Our own mean-field simulations of thermal ALD on one face of the film, every 25 °C from 50 to 650 °C, with rate constants from plane-wave DFT: rev-vdW-DF2's structures and vibrations, and each functional's single points. Doses are 10 Pa of the precursor for 2 s and 100 Pa of each co-reactant for 10 s. optB88-vdW is close kin to rev-vdW-DF2, and RPBE has no dispersion, which can give a molecule a false barrier to landing. The model has only the film's own surface and buries free carbon only where a quantity says so, so it can miss the decomposition that ends a real window. It assumes that by-products never return, so that an uphill cycle can run, that a dose of Si or B limits itself, and that just one layer of a compound film can react in a cycle, and mixes freely. It also assumes that H and a co-reactant's own species don't crowd the precursor's, though in DFT's layers they do. Many windows rest on that, so a note gives rev-vdW-DF2's value with shared crowding where it differs. Each cycle has its own list of steps, whose choice can change a carbon-bearing precursor's growth hundreds of times, and decide whether there is any. A full layer can jam, since a step's products need their whole size in it, which can give a false lack of growth. Growth can be very sensitive to those sizes: making one residue 7% smaller cut one cycle's a hundredfold, and giving fragments that differ only in H their own sizes, in place of one, moved some onsets by over 200 K, in several functionals alike. Growth counts as the film's where it's near its composition, the precursor doesn't go on depositing with its residues, and no one foreign solid stays favoured, with over one atom a nm² of its foreign elements on the face, through all the doses (in unlimited growth, the precursor's) of the last cycle, or of most of the last ones where they swing. One usually is after some dose, so a real film may be impure. Growth doesn't count as self-limited where a longer dose of the precursor, or of a co-reactant with Al or Zn, was found to raise the deposit steeply, to several layers. All four functionals put every checked deposition from a halide, a carbonyl or RuO4 too far uphill, by about half of its enthalpy's mean size, so a lack of growth, or etching, may be false even where they agree. This model missed our pass mark against published processes (70% of each outcome right, and temperatures within 50 K, better than guessing their median and 75% in order). So did an earlier version, whose cases guided its changes. It ran at its own doses, on flat faces, and is fitted to no case, but wasn't built blind to any. Growth counted, self-limited or not, at any temperature that the paper tried, unless one foreign solid stayed favoured. The figures are rev-vdW-DF2's. Its new cases are too few for a pass. Of 6 processes that grew the metal, it grew it in 3, but all of those are just old cases with one more dose. In 6 that grew an oxide or a nitride, it grew no metal, but nothing else either. For 7 precursors, its temperatures of decomposition were a mean 219 K from the published ones (42% of the absolute temperature; +162 K with its sign), or 120 K (23%; +40 K) if their carbon can become graphite, against 85 K for guessing their median. Many of the published ones are only upper bounds, and one is disputed. On the old cases, which are no test of the changes, it grew the metal in 19 of the 24 that did (RPBE in 4, and rev-vdW-DF2 in 2 if every adsorbate crowds every other), and wrongly in 3 of the 11 that didn't. It was off by 78 K (16%; +58 K) in 18 lowest reported temperatures of growth, against 47 K for guessing, and by 267 K (50%; +255 K) in 8 of decomposition, or 126 K (24%; +37 K) with graphite, against 86 K. Temperatures outside 50 to 650 °C count as those ends, and without graphite 9 of the 15 precursors didn't decompose below 650 °C. Most of the processes that grew the metal burn the ligands of Ru, Rh or Ir, and none confirms the model's growth from a chloride, or of a silicide or an aluminide. The model also missed our pass mark on published processes for Co, Cu, Ni, Pt, W and four nitrides, with no silicide or aluminide among them. They were listed beforehand, but the model was then changed after runs on closely related cycles, and a few weren't calculated. In rev-vdW-DF2 it grew the metal in 13 of 15 that did (7 if every adsorbate crowds every other, and 4 in RPBE), though two of those were only a Cu precursor's own decomposition. The count stayed at 13 until more of nitrogen's steps were added, which made it 14, but that came after these results had been seen, so the gain is no test. It grew the metal in just 2 of 12 more that had been set aside as poorer tests. It grew a conducting nitride in 2 of 10 that did, and only from 450 °C. Of 28 that gave an oxide, another nitride or nothing, it wrongly grew the conductor in 11 (4 with that crowding), and nothing in 14. With O₂ or O₃ as the only co-reactant, all 12 processes of Co, Cu, Ni and W really gave oxides, but it gave the metal in 7. It was off by a mean 122 K (23% of the absolute temperature; +89 K with its sign) in 11 lowest reported temperatures of growth, most of all on the nitrides, against 79 K for guessing their median. In 11 temperatures of decomposition, many only bounds and none on Cu or Ni, it was off by 264 K (51%; +264 K), or 135 K (26%; +84 K) with graphite, against 66 K. Those figures count as 650 °C the 2 that didn't grow below that, and the 7 that didn't decompose (1 with graphite)."], "members": [{"member": "Rh(100)", "note": "With shared crowding, 598 K.", "rev-vdW-DF2": 348.0, "r²SCAN+rVV10": 423.0, "optB88-vdW": 373.0, "RPBE": 598.0}, {"member": "Rh(111)", "note": "RhCl3 (which is assumed to be as volatile as RhI3) leaves as fast as its vapour pressure in the model allows at 550 to 625 °C in r²SCAN+rVV10; 525 °C in optB88-vdW. That rate is an upper bound, and the pressure can be several powers of ten off, so any etching, onset or end of growth there is unsure. Growth counts as self-limited at 425 to 450 °C in r²SCAN+rVV10, though it's unlimited at a lower temperature. Only thresholds tell the two apart, so it may still rise in step with the dose.", "rev-vdW-DF2": 623.0, "r²SCAN+rVV10": 673.0, "optB88-vdW": 623.0, "RPBE": 548.0}, {"member": "Rh(211)", "note": "In the model all sites are alike, and each fragment and top has the best place that was found, so on this face every site can act as the step's edge, and the terraces have no paths of their own. RhCl3 (which is assumed to be as volatile as RhI3) leaves as fast as its vapour pressure in the model allows at 550 to 625 °C in r²SCAN+rVV10; 525 to 550 °C in optB88-vdW. That rate is an upper bound, and the pressure can be several powers of ten off, so any etching, onset or end of growth there is unsure. At 300 °C in rev-vdW-DF2; 300 °C in optB88-vdW; 250 to 350 °C in RPBE the face grows under a layer of RhCl3*, whose volatility is assumed and whose size is rough, so that growth may be false.", "rev-vdW-DF2": 573.0, "r²SCAN+rVV10": 598.0, "optB88-vdW": 573.0, "RPBE": 523.0}], "agreement": {"margin": 25.0, "all methods but RPBE": {"on_each_member's_sign": {"agree": 3, "disagree": 0}, "on_each_pair's_order": {"agree": 3, "disagree": 0}}, "all methods": {"on_each_member's_sign": {"agree": 3, "disagree": 0}, "on_each_pair's_order": {"agree": 0, "disagree": 2, "too_close_to_tell": 1}}, "r²SCAN+rVV10 against rev-vdW-DF2": {"on_each_member's_sign": {"agree": 3, "disagree": 0}, "on_each_pair's_order": {"agree": 3, "disagree": 0}, "mean_difference": 50.0, "mean_absolute_difference_as_percent_of_the_mean_size": 9.7, "mean_absolute_difference_in_changes_between_members_as_percent_of_their_mean_size": 18.2}, "optB88-vdW against rev-vdW-DF2": {"on_each_member's_sign": {"agree": 3, "disagree": 0}, "on_each_pair's_order": {"agree": 3, "disagree": 0}, "mean_difference": 8.33, "mean_absolute_difference_as_percent_of_the_mean_size": 1.6, "mean_absolute_difference_in_changes_between_members_as_percent_of_their_mean_size": 9.1}, "RPBE against rev-vdW-DF2": {"on_each_member's_sign": {"agree": 3, "disagree": 0}, "on_each_pair's_order": {"agree": 0, "disagree": 2, "too_close_to_tell": 1}, "mean_difference": 41.7, "mean_absolute_difference_as_percent_of_the_mean_size": 24.3, "mean_absolute_difference_in_changes_between_members_as_percent_of_their_mean_size": 118.2}}}, {"quantity": "the lowest temperature at which the precursor by itself goes on depositing its metal, or a carbide, nitride, oxide or phosphide of it, in K", "methods_and_checks": ["Our own mean-field simulations of thermal ALD on one face of the film, every 25 °C from 50 to 650 °C, with rate constants from plane-wave DFT: rev-vdW-DF2's structures and vibrations, and each functional's single points. Doses are 10 Pa of the precursor for 2 s and 100 Pa of each co-reactant for 10 s. optB88-vdW is close kin to rev-vdW-DF2, and RPBE has no dispersion, which can give a molecule a false barrier to landing. The model has only the film's own surface and buries free carbon only where a quantity says so, so it can miss the decomposition that ends a real window. It assumes that by-products never return, so that an uphill cycle can run, that a dose of Si or B limits itself, and that just one layer of a compound film can react in a cycle, and mixes freely. It also assumes that H and a co-reactant's own species don't crowd the precursor's, though in DFT's layers they do. Many windows rest on that, so a note gives rev-vdW-DF2's value with shared crowding where it differs. Each cycle has its own list of steps, whose choice can change a carbon-bearing precursor's growth hundreds of times, and decide whether there is any. A full layer can jam, since a step's products need their whole size in it, which can give a false lack of growth. Growth can be very sensitive to those sizes: making one residue 7% smaller cut one cycle's a hundredfold, and giving fragments that differ only in H their own sizes, in place of one, moved some onsets by over 200 K, in several functionals alike. Growth counts as the film's where it's near its composition, the precursor doesn't go on depositing with its residues, and no one foreign solid stays favoured, with over one atom a nm² of its foreign elements on the face, through all the doses (in unlimited growth, the precursor's) of the last cycle, or of most of the last ones where they swing. One usually is after some dose, so a real film may be impure. Growth doesn't count as self-limited where a longer dose of the precursor, or of a co-reactant with Al or Zn, was found to raise the deposit steeply, to several layers. All four functionals put every checked deposition from a halide, a carbonyl or RuO4 too far uphill, by about half of its enthalpy's mean size, so a lack of growth, or etching, may be false even where they agree. This model missed our pass mark against published processes (70% of each outcome right, and temperatures within 50 K, better than guessing their median and 75% in order). So did an earlier version, whose cases guided its changes. It ran at its own doses, on flat faces, and is fitted to no case, but wasn't built blind to any. Growth counted, self-limited or not, at any temperature that the paper tried, unless one foreign solid stayed favoured. The figures are rev-vdW-DF2's. Its new cases are too few for a pass. Of 6 processes that grew the metal, it grew it in 3, but all of those are just old cases with one more dose. In 6 that grew an oxide or a nitride, it grew no metal, but nothing else either. For 7 precursors, its temperatures of decomposition were a mean 219 K from the published ones (42% of the absolute temperature; +162 K with its sign), or 120 K (23%; +40 K) if their carbon can become graphite, against 85 K for guessing their median. Many of the published ones are only upper bounds, and one is disputed. On the old cases, which are no test of the changes, it grew the metal in 19 of the 24 that did (RPBE in 4, and rev-vdW-DF2 in 2 if every adsorbate crowds every other), and wrongly in 3 of the 11 that didn't. It was off by 78 K (16%; +58 K) in 18 lowest reported temperatures of growth, against 47 K for guessing, and by 267 K (50%; +255 K) in 8 of decomposition, or 126 K (24%; +37 K) with graphite, against 86 K. Temperatures outside 50 to 650 °C count as those ends, and without graphite 9 of the 15 precursors didn't decompose below 650 °C. Most of the processes that grew the metal burn the ligands of Ru, Rh or Ir, and none confirms the model's growth from a chloride, or of a silicide or an aluminide. The model also missed our pass mark on published processes for Co, Cu, Ni, Pt, W and four nitrides, with no silicide or aluminide among them. They were listed beforehand, but the model was then changed after runs on closely related cycles, and a few weren't calculated. In rev-vdW-DF2 it grew the metal in 13 of 15 that did (7 if every adsorbate crowds every other, and 4 in RPBE), though two of those were only a Cu precursor's own decomposition. The count stayed at 13 until more of nitrogen's steps were added, which made it 14, but that came after these results had been seen, so the gain is no test. It grew the metal in just 2 of 12 more that had been set aside as poorer tests. It grew a conducting nitride in 2 of 10 that did, and only from 450 °C. Of 28 that gave an oxide, another nitride or nothing, it wrongly grew the conductor in 11 (4 with that crowding), and nothing in 14. With O₂ or O₃ as the only co-reactant, all 12 processes of Co, Cu, Ni and W really gave oxides, but it gave the metal in 7. It was off by a mean 122 K (23% of the absolute temperature; +89 K with its sign) in 11 lowest reported temperatures of growth, most of all on the nitrides, against 79 K for guessing their median. In 11 temperatures of decomposition, many only bounds and none on Cu or Ni, it was off by 264 K (51%; +264 K), or 135 K (26%; +84 K) with graphite, against 66 K. Those figures count as 650 °C the 2 that didn't grow below that, and the 7 that didn't decompose (1 with graphite)."], "members": [{"member": "Rh(100)", "rev-vdW-DF2": 623.0, "r²SCAN+rVV10": 698.0, "optB88-vdW": 648.0, "RPBE": 598.0}, {"member": "Rh(111)", "note": "RhCl3 (which is assumed to be as volatile as RhI3) leaves as fast as its vapour pressure in the model allows at 550 to 625 °C in r²SCAN+rVV10; 525 °C in optB88-vdW. That rate is an upper bound, and the pressure can be several powers of ten off, so any etching, onset or end of growth there is unsure.", "rev-vdW-DF2": 648.0, "r²SCAN+rVV10": 698.0, "optB88-vdW": 623.0, "RPBE": 548.0}, {"member": "Rh(211)", "note": "In the model all sites are alike, and each fragment and top has the best place that was found, so on this face every site can act as the step's edge, and the terraces have no paths of their own. RhCl3 (which is assumed to be as volatile as RhI3) leaves as fast as its vapour pressure in the model allows at 550 to 625 °C in r²SCAN+rVV10; 525 to 550 °C in optB88-vdW. That rate is an upper bound, and the pressure can be several powers of ten off, so any etching, onset or end of growth there is unsure.", "rev-vdW-DF2": 573.0, "r²SCAN+rVV10": 648.0, "optB88-vdW": 573.0, "RPBE": 523.0}], "agreement": {"margin": 25.0, "all methods but RPBE": {"on_each_member's_sign": {"agree": 3, "disagree": 0}, "on_each_pair's_order": {"agree": 2, "disagree": 0, "too_close_to_tell": 1}}, "all methods": {"on_each_member's_sign": {"agree": 3, "disagree": 0}, "on_each_pair's_order": {"agree": 1, "disagree": 0, "too_close_to_tell": 2}}, "r²SCAN+rVV10 against rev-vdW-DF2": {"on_each_member's_sign": {"agree": 3, "disagree": 0}, "on_each_pair's_order": {"agree": 2, "disagree": 0, "too_close_to_tell": 1}, "mean_difference": 66.7, "mean_absolute_difference_as_percent_of_the_mean_size": 10.8, "mean_absolute_difference_in_changes_between_members_as_percent_of_their_mean_size": 33.3}, "optB88-vdW against rev-vdW-DF2": {"on_each_member's_sign": {"agree": 3, "disagree": 0}, "on_each_pair's_order": {"agree": 2, "disagree": 0, "too_close_to_tell": 1}, "mean_difference": 0.0, "mean_absolute_difference_as_percent_of_the_mean_size": 2.7, "mean_absolute_difference_in_changes_between_members_as_percent_of_their_mean_size": 66.7}, "RPBE against rev-vdW-DF2": {"on_each_member's_sign": {"agree": 3, "disagree": 0}, "on_each_pair's_order": {"agree": 1, "disagree": 0, "too_close_to_tell": 2}, "mean_difference": -58.3, "mean_absolute_difference_as_percent_of_the_mean_size": 9.5, "mean_absolute_difference_in_changes_between_members_as_percent_of_their_mean_size": 100.0}}}, {"quantity": "the width of the film's window of self-limited growth up to 400 °C, in K (25 for each temperature in it)", "methods_and_checks": ["Our own mean-field simulations of thermal ALD on one face of the film, every 25 °C from 50 to 650 °C, with rate constants from plane-wave DFT: rev-vdW-DF2's structures and vibrations, and each functional's single points. Doses are 10 Pa of the precursor for 2 s and 100 Pa of each co-reactant for 10 s. optB88-vdW is close kin to rev-vdW-DF2, and RPBE has no dispersion, which can give a molecule a false barrier to landing. The model has only the film's own surface and buries free carbon only where a quantity says so, so it can miss the decomposition that ends a real window. It assumes that by-products never return, so that an uphill cycle can run, that a dose of Si or B limits itself, and that just one layer of a compound film can react in a cycle, and mixes freely. It also assumes that H and a co-reactant's own species don't crowd the precursor's, though in DFT's layers they do. Many windows rest on that, so a note gives rev-vdW-DF2's value with shared crowding where it differs. Each cycle has its own list of steps, whose choice can change a carbon-bearing precursor's growth hundreds of times, and decide whether there is any. A full layer can jam, since a step's products need their whole size in it, which can give a false lack of growth. Growth can be very sensitive to those sizes: making one residue 7% smaller cut one cycle's a hundredfold, and giving fragments that differ only in H their own sizes, in place of one, moved some onsets by over 200 K, in several functionals alike. Growth counts as the film's where it's near its composition, the precursor doesn't go on depositing with its residues, and no one foreign solid stays favoured, with over one atom a nm² of its foreign elements on the face, through all the doses (in unlimited growth, the precursor's) of the last cycle, or of most of the last ones where they swing. One usually is after some dose, so a real film may be impure. Growth doesn't count as self-limited where a longer dose of the precursor, or of a co-reactant with Al or Zn, was found to raise the deposit steeply, to several layers. All four functionals put every checked deposition from a halide, a carbonyl or RuO4 too far uphill, by about half of its enthalpy's mean size, so a lack of growth, or etching, may be false even where they agree. This model missed our pass mark against published processes (70% of each outcome right, and temperatures within 50 K, better than guessing their median and 75% in order). So did an earlier version, whose cases guided its changes. It ran at its own doses, on flat faces, and is fitted to no case, but wasn't built blind to any. Growth counted, self-limited or not, at any temperature that the paper tried, unless one foreign solid stayed favoured. The figures are rev-vdW-DF2's. Its new cases are too few for a pass. Of 6 processes that grew the metal, it grew it in 3, but all of those are just old cases with one more dose. In 6 that grew an oxide or a nitride, it grew no metal, but nothing else either. For 7 precursors, its temperatures of decomposition were a mean 219 K from the published ones (42% of the absolute temperature; +162 K with its sign), or 120 K (23%; +40 K) if their carbon can become graphite, against 85 K for guessing their median. Many of the published ones are only upper bounds, and one is disputed. On the old cases, which are no test of the changes, it grew the metal in 19 of the 24 that did (RPBE in 4, and rev-vdW-DF2 in 2 if every adsorbate crowds every other), and wrongly in 3 of the 11 that didn't. It was off by 78 K (16%; +58 K) in 18 lowest reported temperatures of growth, against 47 K for guessing, and by 267 K (50%; +255 K) in 8 of decomposition, or 126 K (24%; +37 K) with graphite, against 86 K. Temperatures outside 50 to 650 °C count as those ends, and without graphite 9 of the 15 precursors didn't decompose below 650 °C. Most of the processes that grew the metal burn the ligands of Ru, Rh or Ir, and none confirms the model's growth from a chloride, or of a silicide or an aluminide. The model also missed our pass mark on published processes for Co, Cu, Ni, Pt, W and four nitrides, with no silicide or aluminide among them. They were listed beforehand, but the model was then changed after runs on closely related cycles, and a few weren't calculated. In rev-vdW-DF2 it grew the metal in 13 of 15 that did (7 if every adsorbate crowds every other, and 4 in RPBE), though two of those were only a Cu precursor's own decomposition. The count stayed at 13 until more of nitrogen's steps were added, which made it 14, but that came after these results had been seen, so the gain is no test. It grew the metal in just 2 of 12 more that had been set aside as poorer tests. It grew a conducting nitride in 2 of 10 that did, and only from 450 °C. Of 28 that gave an oxide, another nitride or nothing, it wrongly grew the conductor in 11 (4 with that crowding), and nothing in 14. With O₂ or O₃ as the only co-reactant, all 12 processes of Co, Cu, Ni and W really gave oxides, but it gave the metal in 7. It was off by a mean 122 K (23% of the absolute temperature; +89 K with its sign) in 11 lowest reported temperatures of growth, most of all on the nitrides, against 79 K for guessing their median. In 11 temperatures of decomposition, many only bounds and none on Cu or Ni, it was off by 264 K (51%; +264 K), or 135 K (26%; +84 K) with graphite, against 66 K. Those figures count as 650 °C the 2 that didn't grow below that, and the 7 that didn't decompose (1 with graphite)."], "members": [{"member": "Rh(100)", "note": "With shared crowding, 0 K.", "rev-vdW-DF2": 250.0, "r²SCAN+rVV10": 200.0, "optB88-vdW": 225.0, "RPBE": 0.0}, {"member": "Rh(111)", "note": "RhCl3 (which is assumed to be as volatile as RhI3) leaves as fast as its vapour pressure in the model allows at 550 to 625 °C in r²SCAN+rVV10; 525 °C in optB88-vdW. That rate is an upper bound, and the pressure can be several powers of ten off, so any etching, onset or end of growth there is unsure. Growth counts as self-limited at 425 to 450 °C in r²SCAN+rVV10, though it's unlimited at a lower temperature. Only thresholds tell the two apart, so it may still rise in step with the dose.", "rev-vdW-DF2": 0.0, "r²SCAN+rVV10": 0.0, "optB88-vdW": 0.0, "RPBE": 0.0}, {"member": "Rh(211)", "note": "In the model all sites are alike, and each fragment and top has the best place that was found, so on this face every site can act as the step's edge, and the terraces have no paths of their own. RhCl3 (which is assumed to be as volatile as RhI3) leaves as fast as its vapour pressure in the model allows at 550 to 625 °C in r²SCAN+rVV10; 525 to 550 °C in optB88-vdW. That rate is an upper bound, and the pressure can be several powers of ten off, so any etching, onset or end of growth there is unsure. At 300 °C in rev-vdW-DF2; 300 °C in optB88-vdW; 250 to 350 °C in RPBE the face grows under a layer of RhCl3*, whose volatility is assumed and whose size is rough, so that growth may be false.", "rev-vdW-DF2": 0.0, "r²SCAN+rVV10": 25.0, "optB88-vdW": 0.0, "RPBE": 0.0}], "agreement": {"margin": 25.0, "all methods but RPBE": {"on_each_member's_sign": {"agree": 1, "disagree": 0, "too_close_to_tell": 2}, "on_each_pair's_order": {"agree": 2, "disagree": 0, "too_close_to_tell": 1}}, "all methods": {"on_each_member's_sign": {"agree": 0, "disagree": 0, "too_close_to_tell": 3}, "on_each_pair's_order": {"agree": 0, "disagree": 0, "too_close_to_tell": 3}}, "r²SCAN+rVV10 against rev-vdW-DF2": {"on_each_member's_sign": {"agree": 1, "disagree": 0, "too_close_to_tell": 2}, "on_each_pair's_order": {"agree": 2, "disagree": 0, "too_close_to_tell": 1}, "mean_difference": -8.33, "mean_absolute_difference_as_percent_of_the_mean_size": 30.0, "mean_absolute_difference_in_changes_between_members_as_percent_of_their_mean_size": 30.0}, "optB88-vdW against rev-vdW-DF2": {"on_each_member's_sign": {"agree": 1, "disagree": 0, "too_close_to_tell": 2}, "on_each_pair's_order": {"agree": 2, "disagree": 0, "too_close_to_tell": 1}, "mean_difference": -8.33, "mean_absolute_difference_as_percent_of_the_mean_size": 10.0, "mean_absolute_difference_in_changes_between_members_as_percent_of_their_mean_size": 10.0}, "RPBE against rev-vdW-DF2": {"on_each_member's_sign": {"agree": 0, "disagree": 0, "too_close_to_tell": 3}, "on_each_pair's_order": {"agree": 0, "disagree": 0, "too_close_to_tell": 3}, "mean_difference": -83.3, "mean_absolute_difference_as_percent_of_the_mean_size": 100.0, "mean_absolute_difference_in_changes_between_members_as_percent_of_their_mean_size": 100.0}}}]}